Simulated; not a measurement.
{"material": "HfAl", "structure_type": "CrB type", "space_group": "Cmcm (63)", "method": "Plane-wave PAW DFT, on a perfect, fully ordered crystal. r²SCAN, PBEsol and RPBE each relaxed it at 0 K within its space group, and searched its primitive cell for a lower electronic or magnetic state. Each keeps its own lattice. The main method is r²SCAN, whose lattice and moments any further method takes, with no such search. Spin–orbit coupling is left out unless it's named. The values are thermal means at 295 K over the interpolated bands' Fermi surface, of both spins. ρλ is the resistivity times the mean free path if every state has the same path, and at equal specularity and reflection a lower one usually means that walls and grain boundaries cost less. Its mean is that of the mean conductivity. The ballistic conductance is per area of the named plane. Sheets are counted in the double-zone scheme where the space group sticks bands together. A separate HSE06 run did search for a lower state, and the doubts give its result. These values have no lab check of their own.", "conventional_cell_by_method": {"r²SCAN": {"a_A": 3.2501, "b_A": 10.82, "c_A": 4.2713}, "PBEsol": {"a_A": 3.2163, "b_A": 10.7939, "c_A": 4.262}, "RPBE": {"a_A": 3.2793, "b_A": 10.9578, "c_A": 4.3289}}, "primitive_cell_in_r²SCAN": {"vectors_A": [[1.6251, -5.41, 0.0], [1.6251, 5.41, 0.0], [0.0, 0.0, 4.2713]], "fractional_sites": [["Hf", 0.8372, 0.1628, 0.25], ["Hf", 0.1628, 0.8372, 0.75], ["Al", 0.5702, 0.4298, 0.25], ["Al", 0.4298, 0.5702, 0.75]]}, "by_method": {"r²SCAN": {"rho_lambda_1e-16_ohm_m2": {"along a": 7.08, "along b": 21.3, "along c": 20.0, "mean": 12.6}, "ballistic_conductance_1e15_S_m2": {"(001)": 0.432, "(100)": 0.831, "(010)": 0.41, "(110)": 0.813, "(101)": 0.743, "(011)": 0.428, "(111)": 0.73, "mean over all planes": 0.595}, "area_of_both_spins_per_A2": 24.3, "mean_speed_1e5_m_s": 6.0, "states_per_eV_and_atom": 0.512}, "PBEsol": {"rho_lambda_1e-16_ohm_m2": {"along a": 7.07, "along b": 21.2, "along c": 19.8, "mean": 12.5}, "ballistic_conductance_1e15_S_m2": {"(001)": 0.435, "(100)": 0.831, "(010)": 0.416, "(110)": 0.815, "(101)": 0.746, "(011)": 0.431, "(111)": 0.734, "mean over all planes": 0.598}, "area_of_both_spins_per_A2": 24.4, "mean_speed_1e5_m_s": 5.56, "states_per_eV_and_atom": 0.548}, "RPBE": {"rho_lambda_1e-16_ohm_m2": {"along a": 7.23, "along b": 21.6, "along c": 20.1, "mean": 12.8}, "ballistic_conductance_1e15_S_m2": {"(001)": 0.432, "(100)": 0.815, "(010)": 0.406, "(110)": 0.798, "(101)": 0.73, "(011)": 0.426, "(111)": 0.717, "mean over all planes": 0.586}, "area_of_both_spins_per_A2": 23.9, "mean_speed_1e5_m_s": 5.5, "states_per_eV_and_atom": 0.569}, "r²SCAN with spin–orbit coupling": {"rho_lambda_1e-16_ohm_m2": {"along a": 7.09, "along b": 21.6, "along c": 20.7, "mean": 12.7}, "ballistic_conductance_1e15_S_m2": {"(001)": 0.42, "(100)": 0.827, "(010)": 0.403, "(110)": 0.809, "(101)": 0.737, "(011)": 0.417, "(111)": 0.724, "mean over all planes": 0.588}, "area_of_both_spins_per_A2": 24.0, "mean_speed_1e5_m_s": 5.9, "states_per_eV_and_atom": 0.514}, "LAK": {"rho_lambda_1e-16_ohm_m2": {"along a": 7.08, "along b": 21.1, "along c": 19.6, "mean": 12.5}, "ballistic_conductance_1e15_S_m2": {"(001)": 0.442, "(100)": 0.833, "(010)": 0.41, "(110)": 0.816, "(101)": 0.747, "(011)": 0.436, "(111)": 0.733, "mean over all planes": 0.6}, "area_of_both_spins_per_A2": 24.4, "mean_speed_1e5_m_s": 6.28, "states_per_eV_and_atom": 0.492}, "TASK": {"rho_lambda_1e-16_ohm_m2": {"along a": 7.12, "along b": 21.1, "along c": 19.9, "mean": 12.6}, "ballistic_conductance_1e15_S_m2": {"(001)": 0.432, "(100)": 0.828, "(010)": 0.407, "(110)": 0.81, "(101)": 0.742, "(011)": 0.428, "(111)": 0.728, "mean over all planes": 0.595}, "area_of_both_spins_per_A2": 24.2, "mean_speed_1e5_m_s": 6.62, "states_per_eV_and_atom": 0.461}, "HSE06": {"rho_lambda_1e-16_ohm_m2": {"along a": 7.13, "along b": 22.4, "along c": 20.2, "mean": 12.8}, "ballistic_conductance_1e15_S_m2": {"(001)": 0.427, "(100)": 0.822, "(010)": 0.392, "(110)": 0.803, "(101)": 0.736, "(011)": 0.422, "(111)": 0.722, "mean over all planes": 0.586}, "area_of_both_spins_per_A2": 23.9, "mean_speed_1e5_m_s": 7.04, "states_per_eV_and_atom": 0.424}}, "mean_rho_lambda": {"range_across_methods_as_percent_of_their_mean": 2.3, "over_copper's_in_the_same_functional": {"r²SCAN": 1.92, "PBEsol": 1.92, "RPBE": 1.85, "r²SCAN with spin–orbit coupling": 1.94, "LAK": 1.9, "TASK": 1.92, "HSE06": 1.94}}, "sheets_in_r²SCAN_at_0_K_with_at_least_1_percent_of_the_area": [{"copies": 1, "form": "open", "percent_of_the_area": 74.0, "mean_speed_1e5_m_s": 6.02}, {"copies": 2, "form": "closed, around holes", "percent_of_the_area": 24.0, "mean_speed_1e5_m_s": 6.14}, {"copies": 1, "form": "closed, around holes", "percent_of_the_area": 2.3, "mean_speed_1e5_m_s": 2.58}], "percent_of_the_projected_states_within_0.1_eV_of_the_Fermi_level_in_r²SCAN": {"Hf s": 1, "Hf p": 1, "Hf d": 78, "Al s": 2, "Al p": 16, "Al d": 1}, "notes_on_the_results": {"doubts": ["In HSE06 the program warned of a possible lower state, with a gap or unpaired spins, though true metals can get that warning too. A search of the primitive cell found none."]}, "run_times": ["r²SCAN relaxation of the crystal, with a search for lower electronic states, in the DFT code (4 atoms): 116 s on 16 vCPUs (AMD EPYC).", "PBEsol relaxation of the crystal, with a search for lower electronic states, in the DFT code (4 atoms): 92 s on 32 vCPUs (AMD EPYC).", "RPBE relaxation of the crystal, with a search for lower electronic states, in the DFT code (4 atoms): 88 s on 32 vCPUs (AMD EPYC).", "r²SCAN Fermi surface, in the DFT code (4 atoms): 29 s on 16 vCPUs (AMD EPYC).", "PBEsol Fermi surface, in the DFT code (4 atoms): 17 s on 16 vCPUs (AMD EPYC).", "RPBE Fermi surface, in the DFT code (4 atoms): 17 s on 16 vCPUs (AMD EPYC).", "r²SCAN with spin–orbit coupling Fermi surface, in the DFT code (4 atoms): 63 s on 16 vCPUs (AMD EPYC).", "LAK Fermi surface, in the DFT code (4 atoms): 26 s on 16 vCPUs (AMD EPYC).", "TASK Fermi surface, in the DFT code (4 atoms): 22 s on 16 vCPUs (AMD EPYC).", "HSE06 Fermi surface, in the DFT code (4 atoms): 57 s on 16 vCPUs (AMD EPYC).", "HSE06 Fermi surface after a search for lower electronic states, in the DFT code (4 atoms): 97 s on 16 vCPUs (AMD EPYC)."]}